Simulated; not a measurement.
{"formula": "SrSn4(PO4)6", "space_group": "R-3", "property": "elastic stiffness", "method": {"name": "r²SCAN, from the stresses under strains of about 1% with the atoms relaxed, at 0 K", "program": "dft", "known_error": "In our tests of r²SCAN on semiconductors and insulators without moments, the bulk modulus was typically 6% from the measured one (167 crystals), and the shear modulus 4%, mostly too high (57)."}, "notes": ["The constants are the independent ones, in Voigt's notation, with x along a and y in the plane of a and b.", "The first three moduli are a polycrystal's, as Hill's means of Reuss's and Voigt's bounds, and they give the sound speeds and the Debye temperature. The hydrostatic bulk modulus is a single crystal's, in the limit of zero pressure. The minimum conductivity is Cahill's estimate of what vibrations alone would carry in the same solid fully disordered, at high temperature, and isn't the crystal's.", "An elastically stable crystal can still have unstable vibrations.", "The values leave out spin–orbit coupling.", "The remaining notes are on the crystal's structure and ground state.", "The gap in r²SCAN is typically 20 to 30% too narrow, by our tests."], "values": {"bulk_modulus_GPa": 69.7, "shear_modulus_GPa": 51.3, "young_modulus_GPa": 124, "poisson_ratio": 0.2, "elastically_stable": true, "elastic_constants_GPa": {"C11": 115, "C12": 17.0, "C13": 57.3, "C33": 175, "C44": 64.0, "C14": -9.9, "C15": -0.9}, "density_g_per_cm3": 4.02, "hydrostatic_bulk_modulus_GPa": 65.3, "bulk_modulus_bounds_GPa": [65.3, 74.1], "shear_modulus_bounds_GPa": [49.2, 53.5], "universal_anisotropy_index": 0.58, "bulk_over_shear_modulus": 1.36, "young_moduli_along_x_y_z_GPa": [94.3, 94.3, 125], "linear_compressibilities_along_x_y_z_per_TPa": [7.15, 7.15, 1.03], "longitudinal_sound_speed_km_per_s": 5.86, "transverse_sound_speed_km_per_s": 3.57, "mean_sound_speed_km_per_s": 3.95, "debye_temperature_K": 495, "minimum_lattice_thermal_conductivity_W_per_m_K": 1.3}, "structure": {"cell": {"a": 8.338, "c": 23.307}, "sites": [["Sr", "3a", 0, 0, 0], ["Sn", "6c", 0, 0, 0.1481], ["Sn", "6c", 0, 0, 0.3493], ["P", "18f", 0.0011, 0.2901, 0.7488], ["O", "18f", 0.009, 0.8023, 0.194], ["O", "18f", 0.0349, 0.2001, 0.0889], ["O", "18f", 0.0846, 0.2255, 0.3994], ["O", "18f", 0.0895, 0.2326, 0.7007]], "relaxed_in": "r²SCAN", "starting_structure": "a guess, made by putting other elements into another crystal's structure, and relaxing or resizing it with learned potentials"}, "ground_state": {"method": "r²SCAN", "program": "dft", "energy_above_hull_meV_per_atom": 0, "magnetic_order": "none"}, "run_times": {"this_property": ["r²SCAN relaxation in a fixed cell for the elastic constants, 5 runs (35 atoms, 50 k-points): from 15 s (3 steps) to 43 s (5 steps) on 16 vCPUs (AMD EPYC), summing to 3.0 min."]}}